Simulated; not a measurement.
{"series": "On surfaces of AlF₃, a metal atom takes 1 CO", "what_changes": "the face or the site", "about": "These values are gathered from the members' own records, and the series may have further members that aren't given here. A pair of members is compared in the methods that have both. The methods disagree on it if two put it in opposite orders, each by more than any stated margin, and it's otherwise too close to tell if one is within that margin. Signs are counted likewise. A percentage is null where the mean size is within the margin. Agreement between methods doesn't show that they're right.", "quantities": [{"quantity": "the energy to take up the last ligand, in eV", "methods_and_checks": ["A model of a step in thermal atomic layer etching. Materials and reagents are varied systematically, so this pair needn't be a known or workable etch. Each value is the energy of its equation's right side less the left, so a large positive one is a very unfavourable step. What isn't in square brackets is a gas. Each gas is the one written molecule, though some would condense or form dimers, as those of Al and Ga do strongly. Plane-wave PAW DFT, with no zero-point terms. Learned potentials proposed the structures, r²SCAN+rVV10 converged them, and any other method is a single point on those. RPBE has no dispersion term, so can put a state that dispersion binds, as it does a large adsorbed molecule, far too high. This sort of step hasn't been checked against measurements on surfaces. With two or more ligands on the atom, one search alone can miss a far lower form. "], "members": [{"member": "amorphous AlF₃", "note": "No reliable value was found."}, {"member": "α-AlF₃(01-12) at its fivefold site", "note": "[surface] + CO → [Al with 1 CO].", "r²SCAN+rVV10": -1.01, "HSE06-D3(BJ)": -0.9, "rev-vdW-DF2": -0.87, "RPBE": -0.43, "ωB97M-V": -0.9}, {"member": "α-AlF₃(01-12) at its sixfold site", "note": "[surface] + CO → [Al with 1 CO]. With 1 CO, 1 of the surface's own F has gone to a new site, and that state's energy includes this, on which the methods can differ much. By a learned potential, the surface with 1 CO on its Al atom is metastable by about 0.7 eV.", "r²SCAN+rVV10": -0.42, "HSE06-D3(BJ)": -0.28, "rev-vdW-DF2": -0.32, "RPBE": 0.12, "ωB97M-V": -0.27}, {"member": "α-AlF₃(01-12) with one added AlF₃ unit", "note": "[surface] + CO → [Al with 1 CO]. With 1 CO, the Al atom has moved 2.4 Å from its site. By a learned potential, the surface with 1 CO on its Al atom is metastable by about 0.8 eV.", "r²SCAN+rVV10": 0.0, "HSE06-D3(BJ)": -0.03, "rev-vdW-DF2": -0.09, "RPBE": -0.09, "ωB97M-V": 0.05}, {"member": "α-AlF₃(11-20)", "note": "[surface] + CO → [Al with 1 CO].", "r²SCAN+rVV10": -0.87, "HSE06-D3(BJ)": -0.77, "rev-vdW-DF2": -0.75, "RPBE": -0.39, "ωB97M-V": -0.75}], "agreement": {"margin": 0.03, "all methods but RPBE": {"on_each_member's_sign": {"agree": 3, "disagree": 1}, "on_each_pair's_order": {"agree": 6, "disagree": 0}}, "all methods": {"on_each_member's_sign": {"agree": 2, "disagree": 2}, "on_each_pair's_order": {"agree": 5, "disagree": 1}}, "HSE06-D3(BJ) against r²SCAN+rVV10": {"on_each_member's_sign": {"agree": 3, "disagree": 0, "too_close_to_tell": 1}, "on_each_pair's_order": {"agree": 6, "disagree": 0}, "mean_difference": 0.08, "mean_absolute_difference_as_percent_of_the_mean_size": 16.5, "mean_absolute_difference_in_changes_between_members_as_percent_of_their_mean_size": 14.9}, "rev-vdW-DF2 against r²SCAN+rVV10": {"on_each_member's_sign": {"agree": 3, "disagree": 0, "too_close_to_tell": 1}, "on_each_pair's_order": {"agree": 6, "disagree": 0}, "mean_difference": 0.0675, "mean_absolute_difference_as_percent_of_the_mean_size": 19.6, "mean_absolute_difference_in_changes_between_members_as_percent_of_their_mean_size": 20.4}, "ωB97M-V against r²SCAN+rVV10": {"on_each_member's_sign": {"agree": 3, "disagree": 0, "too_close_to_tell": 1}, "on_each_pair's_order": {"agree": 6, "disagree": 0}, "mean_difference": 0.107, "mean_absolute_difference_as_percent_of_the_mean_size": 18.7, "mean_absolute_difference_in_changes_between_members_as_percent_of_their_mean_size": 8.9}, "RPBE against r²SCAN+rVV10": {"on_each_member's_sign": {"agree": 2, "disagree": 1, "too_close_to_tell": 1}, "on_each_pair's_order": {"agree": 5, "disagree": 1}, "mean_difference": 0.378, "mean_absolute_difference_as_percent_of_the_mean_size": 73.5, "mean_absolute_difference_in_changes_between_members_as_percent_of_their_mean_size": 59.5}}}, {"quantity": "the energy for the atom to leave with its ligands, in eV", "methods_and_checks": ["A model of a step in thermal atomic layer etching. Materials and reagents are varied systematically, so this pair needn't be a known or workable etch. Each value is the energy of its equation's right side less the left, so a large positive one is a very unfavourable step. What isn't in square brackets is a gas. Each gas is the one written molecule, though some would condense or form dimers, as those of Al and Ga do strongly. Plane-wave PAW DFT, with no zero-point terms. Learned potentials proposed the structures, r²SCAN+rVV10 converged them, and any other method is a single point on those. RPBE has no dispersion term, so can put a state that dispersion binds, as it does a large adsorbed molecule, far too high. This sort of step hasn't been checked against measurements on surfaces. With two or more ligands on the atom, one search alone can miss a far lower form. "], "members": [{"member": "amorphous AlF₃", "note": "[Al with 1 CO] → [vacancy] + AlF₃(CO). By a learned potential, the surface with 1 CO on its Al atom is metastable by about 0.6 eV. Its own record lists a doubt.", "r²SCAN+rVV10": 3.77, "HSE06-D3(BJ)": 3.36, "rev-vdW-DF2": 3.17, "RPBE": 1.89, "ωB97M-V": 3.6}, {"member": "α-AlF₃(01-12) at its fivefold site", "note": "[Al with 1 CO] → [vacancy] + AlF₃(CO). In r²SCAN+rVV10 the vacancy can heal by 0.7 eV.", "r²SCAN+rVV10": 5.96, "HSE06-D3(BJ)": 5.44, "rev-vdW-DF2": 4.99, "RPBE": 3.15, "ωB97M-V": 5.74}, {"member": "α-AlF₃(01-12) at its sixfold site", "note": "[Al with 1 CO] → [vacancy] + AlF₃(CO). With 1 CO, 1 of the surface's own F has gone to a new site, and that state's energy includes this, on which the methods can differ much. By a learned potential, the surface with 1 CO on its Al atom is metastable by about 0.7 eV. In r²SCAN+rVV10 the vacancy can heal by 0.8 eV.", "r²SCAN+rVV10": 5.43, "HSE06-D3(BJ)": 4.89, "rev-vdW-DF2": 4.49, "RPBE": 2.69, "ωB97M-V": 5.18}, {"member": "α-AlF₃(01-12) with one added AlF₃ unit", "note": "[Al with 1 CO] → [vacancy] + AlF₃(CO). With 1 CO, the Al atom has moved 2.4 Å from its site. By a learned potential, the surface with 1 CO on its Al atom is metastable by about 0.8 eV.", "r²SCAN+rVV10": 2.76, "HSE06-D3(BJ)": 2.53, "rev-vdW-DF2": 2.3, "RPBE": 1.4, "ωB97M-V": 2.65}, {"member": "α-AlF₃(11-20)", "note": "[Al with 1 CO] → [vacancy] + AlF₃(CO). In r²SCAN+rVV10 the vacancy can heal by 0.9 eV.", "r²SCAN+rVV10": 4.41, "HSE06-D3(BJ)": 3.99, "rev-vdW-DF2": 3.63, "RPBE": 2.12, "ωB97M-V": 4.19}], "agreement": {"margin": 0.03, "all methods but RPBE": {"on_each_member's_sign": {"agree": 5, "disagree": 0}, "on_each_pair's_order": {"agree": 10, "disagree": 0}}, "all methods": {"on_each_member's_sign": {"agree": 5, "disagree": 0}, "on_each_pair's_order": {"agree": 10, "disagree": 0}}, "HSE06-D3(BJ) against r²SCAN+rVV10": {"on_each_member's_sign": {"agree": 5, "disagree": 0}, "on_each_pair's_order": {"agree": 10, "disagree": 0}, "mean_difference": -0.424, "mean_absolute_difference_as_percent_of_the_mean_size": 9.5, "mean_absolute_difference_in_changes_between_members_as_percent_of_their_mean_size": 9.1}, "rev-vdW-DF2 against r²SCAN+rVV10": {"on_each_member's_sign": {"agree": 5, "disagree": 0}, "on_each_pair's_order": {"agree": 10, "disagree": 0}, "mean_difference": -0.75, "mean_absolute_difference_as_percent_of_the_mean_size": 16.8, "mean_absolute_difference_in_changes_between_members_as_percent_of_their_mean_size": 16.9}, "ωB97M-V against r²SCAN+rVV10": {"on_each_member's_sign": {"agree": 5, "disagree": 0}, "on_each_pair's_order": {"agree": 10, "disagree": 0}, "mean_difference": -0.194, "mean_absolute_difference_as_percent_of_the_mean_size": 4.3, "mean_absolute_difference_in_changes_between_members_as_percent_of_their_mean_size": 4.1}, "RPBE against r²SCAN+rVV10": {"on_each_member's_sign": {"agree": 5, "disagree": 0}, "on_each_pair's_order": {"agree": 10, "disagree": 0}, "mean_difference": -2.22, "mean_absolute_difference_as_percent_of_the_mean_size": 49.6, "mean_absolute_difference_in_changes_between_members_as_percent_of_their_mean_size": 46.7}}}, {"quantity": "the energy of the whole removal from this site, in eV", "methods_and_checks": ["A model of a step in thermal atomic layer etching. Materials and reagents are varied systematically, so this pair needn't be a known or workable etch. Each value is the energy of its equation's right side less the left, so a large positive one is a very unfavourable step. What isn't in square brackets is a gas. Each gas is the one written molecule, though some would condense or form dimers, as those of Al and Ga do strongly. Plane-wave PAW DFT, with no zero-point terms. Learned potentials proposed the structures, r²SCAN+rVV10 converged them, and any other method is a single point on those. RPBE has no dispersion term, so can put a state that dispersion binds, as it does a large adsorbed molecule, far too high. This sort of step hasn't been checked against measurements on surfaces. With two or more ligands on the atom, one search alone can miss a far lower form. "], "members": [{"member": "amorphous AlF₃", "note": "[surface] + CO → [vacancy] + AlF₃(CO). Its own record lists a doubt.", "r²SCAN+rVV10": 3.65, "HSE06-D3(BJ)": 3.24, "rev-vdW-DF2": 3.04, "RPBE": 1.92, "ωB97M-V": 3.58}, {"member": "α-AlF₃(01-12) at its fivefold site", "note": "[surface] + CO → [vacancy] + AlF₃(CO). In r²SCAN+rVV10 the vacancy can heal by 0.7 eV.", "r²SCAN+rVV10": 4.95, "HSE06-D3(BJ)": 4.54, "rev-vdW-DF2": 4.12, "RPBE": 2.73, "ωB97M-V": 4.84}, {"member": "α-AlF₃(01-12) at its sixfold site", "note": "[surface] + CO → [vacancy] + AlF₃(CO). In r²SCAN+rVV10 the vacancy can heal by 0.8 eV.", "r²SCAN+rVV10": 5.02, "HSE06-D3(BJ)": 4.61, "rev-vdW-DF2": 4.17, "RPBE": 2.81, "ωB97M-V": 4.9}, {"member": "α-AlF₃(01-12) with one added AlF₃ unit", "note": "[surface] + CO → [vacancy] + AlF₃(CO).", "r²SCAN+rVV10": 2.77, "HSE06-D3(BJ)": 2.5, "rev-vdW-DF2": 2.21, "RPBE": 1.31, "ωB97M-V": 2.7}, {"member": "α-AlF₃(11-20)", "note": "[surface] + CO → [vacancy] + AlF₃(CO). In r²SCAN+rVV10 the vacancy can heal by 0.9 eV.", "r²SCAN+rVV10": 3.54, "HSE06-D3(BJ)": 3.22, "rev-vdW-DF2": 2.88, "RPBE": 1.73, "ωB97M-V": 3.44}], "agreement": {"margin": 0.03, "all methods but RPBE": {"on_each_member's_sign": {"agree": 5, "disagree": 0}, "on_each_pair's_order": {"agree": 9, "disagree": 0, "too_close_to_tell": 1}}, "all methods": {"on_each_member's_sign": {"agree": 5, "disagree": 0}, "on_each_pair's_order": {"agree": 9, "disagree": 0, "too_close_to_tell": 1}}, "HSE06-D3(BJ) against r²SCAN+rVV10": {"on_each_member's_sign": {"agree": 5, "disagree": 0}, "on_each_pair's_order": {"agree": 9, "disagree": 0, "too_close_to_tell": 1}, "mean_difference": -0.364, "mean_absolute_difference_as_percent_of_the_mean_size": 9.1, "mean_absolute_difference_in_changes_between_members_as_percent_of_their_mean_size": 6.3}, "rev-vdW-DF2 against r²SCAN+rVV10": {"on_each_member's_sign": {"agree": 5, "disagree": 0}, "on_each_pair's_order": {"agree": 10, "disagree": 0}, "mean_difference": -0.702, "mean_absolute_difference_as_percent_of_the_mean_size": 17.6, "mean_absolute_difference_in_changes_between_members_as_percent_of_their_mean_size": 13.5}, "ωB97M-V against r²SCAN+rVV10": {"on_each_member's_sign": {"agree": 5, "disagree": 0}, "on_each_pair's_order": {"agree": 10, "disagree": 0}, "mean_difference": -0.094, "mean_absolute_difference_as_percent_of_the_mean_size": 2.4, "mean_absolute_difference_in_changes_between_members_as_percent_of_their_mean_size": 2.4}, "RPBE against r²SCAN+rVV10": {"on_each_member's_sign": {"agree": 5, "disagree": 0}, "on_each_pair's_order": {"agree": 10, "disagree": 0}, "mean_difference": -1.89, "mean_absolute_difference_as_percent_of_the_mean_size": 47.3, "mean_absolute_difference_in_changes_between_members_as_percent_of_their_mean_size": 33.8}}}]}